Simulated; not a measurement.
{"series": "Pairs of a vacancy of S with a defect on a site of Zn in zinc-blende ZnS, at the charge +1", "what_changes": "the partner", "about": "These values are gathered from the members' own records, and the series may have further members that aren't given here. A pair of members is compared in the methods that have both. The methods disagree on it if two put it in opposite orders, each by more than any stated margin, and it's otherwise too close to tell if one is within that margin. Signs are counted likewise. A percentage is null where the mean size is within the margin. Agreement between methods doesn't show that they're right.", "quantities": [{"quantity": "the relaxation volume with the Fermi level tied to the conduction band's edge, in Å³", "methods_and_checks": ["Plane-wave PAW DFT, from supercells' stresses, with each method on its own lattice. Against measurements, and as a share of their mean size, HSE06 missed the volumes of 12 dopants in Si, Ge, GaAs and diamond by 20% on average, the pressure shifts of 16 levels in Si, Ge, GaAs and InP by 19%, and the traceless dipoles of 6 defects in Si and diamond by 26%, with every clear sign right. Most of those levels' shifts are largely the band's own. No other host was checked, and so no oxide or nitride."], "members": [{"member": "Ag on a site of Zn", "HSE06": 31.9, "DD-r²SCAN": 30.9, "r²SCAN": 30.5}, {"member": "Al on a site of Zn", "note": "In the search this pair lay above its separated parts at every Fermi level, so it isn't bound, and would last only while they can't move.", "HSE06": 3.6, "DD-r²SCAN": 3.1, "r²SCAN": 2.9}, {"member": "Na on a site of Zn", "HSE06": 30.1, "DD-r²SCAN": 28.2, "r²SCAN": 27.2}], "agreement": {"margin": 0.7, "all methods": {"on_each_member's_sign": {"agree": 3, "disagree": 0}, "on_each_pair's_order": {"agree": 3, "disagree": 0}}, "DD-r²SCAN against HSE06": {"on_each_member's_sign": {"agree": 3, "disagree": 0}, "on_each_pair's_order": {"agree": 3, "disagree": 0}, "mean_difference": -1.13, "mean_absolute_difference_as_percent_of_the_mean_size": 5.2, "mean_absolute_difference_in_changes_between_members_as_percent_of_their_mean_size": 4.9}, "r²SCAN against HSE06": {"on_each_member's_sign": {"agree": 3, "disagree": 0}, "on_each_pair's_order": {"agree": 3, "disagree": 0}, "mean_difference": -1.67, "mean_absolute_difference_as_percent_of_the_mean_size": 7.6, "mean_absolute_difference_in_changes_between_members_as_percent_of_their_mean_size": 7.8}}}]}